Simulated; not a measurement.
{"series": "Adsorption of the hydrides of C, N, O and F on amorphous HfO₂ with 6.7 F per nm², beyond DFT", "what_changes": "the element", "about": "These values are gathered from the members' own records, and the series may have further members that aren't given here. A pair of members is compared in the methods that have both. The methods disagree on it if two put it in opposite orders, each by more than any stated margin, and it's otherwise too close to tell if one is within that margin. Signs are counted likewise. A percentage is null where the mean size is within the margin. Agreement between methods doesn't show that they're right.", "quantities": [{"quantity": "adsorption energy, in eV", "methods_and_checks": ["Plane-wave PAW DFT, with one adsorbate in a periodic slab's cell. A learned potential proposed the poses, r²SCAN+rVV10 relaxed the best, and the other functionals took its lowest structure, which they relaxed again on metals and left as it was elsewhere, so another form may be lower in them. Each value is for the lowest structure found in which the adsorbate stays whole, counted from the clean slab and the free adsorbate, and is negative for binding. A member that reacted in every start, or in effect in its lowest structure, is missing. Reactions weren't searched for and no barrier was calculated, so a member with no remark on a lower product may be only metastable too. Members can also differ in their cell, as each one's coverage shows, and unlike surfaces in their slab's thickness and in how fully they're ended. The methods beyond DFT are single points on r²SCAN+rVV10's structures. The RPA takes the whole slab and PBEsol's orbitals, and rSE adds renormalised single excitations. A CCSD(T)-corrected value is RPA+rSE's on the slab, or failing that r²SCAN+rVV10's, plus CCSD(T)'s difference from it on a capped cluster."], "members": [{"member": "NH3", "note": "0.8 per nm²; N bonded to the surface's Hf at 2.33 Å, hydrogen-bonded, with 1 Hf–F bond of the slab opened; counted from a metastable form of the clean slab; in r²SCAN+rVV10 its class is unchecked against measurements; in RPA+rSE its class is unchecked against measurements", "RPA+rSE": -1.53, "RPA": -1.54, "r²SCAN+rVV10": -1.63, "rev-vdW-DF2": -1.47, "RPBE-D3": -1.43, "HSE06-D3": -1.61, "ωB97M-V": -1.58}, {"member": "H2O", "note": "0.8 per nm²; O bonded to the surface's Hf at 2.25 Å, hydrogen-bonded, with 1 Hf–F bond of the slab opened, reaching below the outermost atoms; counted from a metastable form of the clean slab; in r²SCAN+rVV10 its class is unchecked against measurements; in RPA+rSE its class is unchecked against measurements", "RPA+rSE": -1.26, "RPA": -1.23, "r²SCAN+rVV10": -1.36, "rev-vdW-DF2": -1.19, "RPBE-D3": -1.08, "HSE06-D3": -1.32, "ωB97M-V": -1.29}, {"member": "HF", "note": "0.8 per nm²; F bonded to the surface's Hf at 2.19 Å, hydrogen-bonded, with 1 Hf–F bond of the slab opened, reaching below the outermost atoms; counted from a metastable form of the clean slab; the search also met a lower product of a reaction, at -1.53 eV in r²SCAN+rVV10; in r²SCAN+rVV10 its class is unchecked against measurements; in RPA+rSE its class is unchecked against measurements", "RPA+rSE": -1.02, "RPA": -0.95, "r²SCAN+rVV10": -1.16, "rev-vdW-DF2": -0.99, "RPBE-D3": -0.84, "HSE06-D3": -1.06, "ωB97M-V": -1.03}], "agreement": {"margin": 0.05, "all methods": {"on_each_member's_sign": {"agree": 3, "disagree": 0}, "on_each_pair's_order": {"agree": 3, "disagree": 0}}, "RPA against RPA+rSE": {"on_each_member's_sign": {"agree": 3, "disagree": 0}, "on_each_pair's_order": {"agree": 3, "disagree": 0}, "mean_difference": 0.03, "mean_absolute_difference_as_percent_of_the_mean_size": 2.9, "mean_absolute_difference_in_changes_between_members_as_percent_of_their_mean_size": 15.7}, "r²SCAN+rVV10 against RPA+rSE": {"on_each_member's_sign": {"agree": 3, "disagree": 0}, "on_each_pair's_order": {"agree": 3, "disagree": 0}, "mean_difference": -0.113, "mean_absolute_difference_as_percent_of_the_mean_size": 8.9, "mean_absolute_difference_in_changes_between_members_as_percent_of_their_mean_size": 7.8}, "rev-vdW-DF2 against RPA+rSE": {"on_each_member's_sign": {"agree": 3, "disagree": 0}, "on_each_pair's_order": {"agree": 3, "disagree": 0}, "mean_difference": 0.0533, "mean_absolute_difference_as_percent_of_the_mean_size": 4.2, "mean_absolute_difference_in_changes_between_members_as_percent_of_their_mean_size": 7.8}, "RPBE-D3 against RPA+rSE": {"on_each_member's_sign": {"agree": 3, "disagree": 0}, "on_each_pair's_order": {"agree": 3, "disagree": 0}, "mean_difference": 0.153, "mean_absolute_difference_as_percent_of_the_mean_size": 12.1, "mean_absolute_difference_in_changes_between_members_as_percent_of_their_mean_size": 15.7}, "HSE06-D3 against RPA+rSE": {"on_each_member's_sign": {"agree": 3, "disagree": 0}, "on_each_pair's_order": {"agree": 3, "disagree": 0}, "mean_difference": -0.06, "mean_absolute_difference_as_percent_of_the_mean_size": 4.7, "mean_absolute_difference_in_changes_between_members_as_percent_of_their_mean_size": 7.8}, "ωB97M-V against RPA+rSE": {"on_each_member's_sign": {"agree": 3, "disagree": 0}, "on_each_pair's_order": {"agree": 3, "disagree": 0}, "mean_difference": -0.03, "mean_absolute_difference_as_percent_of_the_mean_size": 2.4, "mean_absolute_difference_in_changes_between_members_as_percent_of_their_mean_size": 7.8}}}]}